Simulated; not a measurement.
{"property": "segregation of a dopant, solute or vacancy to a planar fault", "host": "Mo", "host_structure": "bcc", "fault": "coherent twin boundary on (1 1 2)", "guest": "Ge on a site of Mo", "series": ["Guests on sites of Mo at the coherent twin boundary on (1 1 2) in bcc Mo"], "definition": "A segregation energy is that of the cell with the guest at a site, less that with it at the reference, 9.0 Å from the fault's middle. A negative one means that the fault binds the guest. The crystal is mirrored across the boundary.", "method": "r²SCAN, with plane waves and PAW, in a fixed periodic cell of 168 sites, in which the faults lie 18 Å apart and the guest 8.9 Å from its images. The learned potential PET-MAD, which knows no charge, relaxed 15 starts, with the guest or its neighbours pushed off each site. r²SCAN relaxed every atom, from each ideal site, keeping each start's symmetry, with each grain's centre held sideways, and also the joint centre of the two twin planes. The plane waves faded out smoothly about a cutoff of 450 eV, with Gaussian smearing of 0.2 eV, and energies are taken to zero width. It was relaxed on 4×4×1 k-points, and its energy is on 7×7×2. The DFT code's search for lower electronic states ran on each final structure, on the coarser mesh, and included magnetic ones. PBEsol and RPBE repeated the main sites as single points on r²SCAN's structures, at 300 and 300 eV. The structures were scaled by 0.993 for PBEsol and 1.008 for RPBE, which brings the pure host to that functional's own volume. There is no spin–orbit coupling, and no vibration or temperature. Neighbours are listed out to 3.33 Å, or to 1.22 times the nearest one's distance if that is more.", "known_errors": "These segregation energies haven't been checked against measurements. Wider or longer cells, or denser k-meshes, moved the energies of ten substitutional solutes in nonmagnetic elemental metals by 0.005 eV (5%) on average, and at most by 0.02. Larger cells weren't tried in compounds. A search with three times the starts and no symmetry changed one of 13 cases drawn at random, none of them an interstitial, by over 0.01 eV. That was Ni in TiN, by 0.06, which can leave its site in several directions. A metal's expansion is an estimate, corrected by the finer mesh's stress and a guessed stiffness, and can differ by 0.05 Å from its relaxed structure's.", "segregation_energy_on_the_site_nearest_the_fault's_middle_eV": {"r2SCAN": -0.077, "PBEsol": -0.059, "RPBE": -0.065}, "agreement": "The methods agree on the sign. They span 0.018, or 27% of their mean size.", "lowest_site_near_the_fault": {"height_ang": -1.36, "segregation_energy_eV": {"r2SCAN": -0.249, "PBEsol": -0.212, "RPBE": -0.218}}, "sites": [{"height_ang": 0.0, "segregation_energy_eV": {"r2SCAN": -0.077, "PBEsol": -0.059, "RPBE": -0.065}, "r2SCAN": {"without_the_guest": {"neighbours_ang": "2 Mo at 2.729, 2 Mo at 2.762, 4 Mo at 2.767, 4 Mo at 3.171, 2 Mo at 3.186", "bader_charge_e": 0.0}, "neighbours_ang": "1 Mo at 2.746, 2 Mo at 2.751, 1 Mo at 2.761, 4 Mo at 2.783, 4 Mo at 3.132, 2 Mo at 3.205", "move_off_the_site_ang": 0.03, "bader_charge_e": -0.58, "segregation_on_the_coarser_mesh_eV": -0.065}}, {"height_ang": -1.36, "segregation_energy_eV": {"r2SCAN": -0.249, "PBEsol": -0.212, "RPBE": -0.218}, "r2SCAN": {"without_the_guest": {"neighbours_ang": "1 Mo at 2.698, 3 Mo at 2.711, 2 Mo at 2.729, 2 Mo at 2.767, 1 Mo at 3.130, 2 Mo at 3.143, 2 Mo at 3.171", "bader_charge_e": -0.02}, "neighbours_ang": "1 Mo at 2.687, 1 Mo at 2.695, 2 Mo at 2.714, 1 Mo at 2.749, 1 Mo at 2.772, 2 Mo at 2.797, 1 Mo at 3.046, 2 Mo at 3.101, 2 Mo at 3.169", "move_off_the_site_ang": 0.04, "bader_charge_e": -0.6, "segregation_on_the_coarser_mesh_eV": -0.267}}, {"height_ang": -2.61, "segregation_energy_eV": {"r2SCAN": 0.047}, "r2SCAN": {"without_the_guest": {"neighbours_ang": "2 Mo at 2.711, 1 Mo at 2.719, 2 Mo at 2.729, 2 Mo at 2.734, 1 Mo at 2.762, 4 Mo at 3.143, 1 Mo at 3.150, 1 Mo at 3.186", "bader_charge_e": 0.01}, "neighbours_ang": "2 Mo at 2.742, 2 Mo at 2.755, 1 Mo at 2.761, 3 Mo at 2.769, 2 Mo at 3.100, 2 Mo at 3.111, 1 Mo at 3.125, 1 Mo at 3.174", "move_off_the_site_ang": 0.0, "bader_charge_e": -0.58, "segregation_on_the_coarser_mesh_eV": 0.038}}, {"height_ang": -7.75, "segregation_energy_eV": {"r2SCAN": 0.018}, "r2SCAN": {"without_the_guest": {"neighbours_ang": "7 Mo at 2.728, 1 Mo at 2.735, 6 Mo at 3.150", "bader_charge_e": 0.0}, "neighbours_ang": "2 Mo at 2.751, 4 Mo at 2.758, 2 Mo at 2.760, 6 Mo at 3.120", "move_off_the_site_ang": 0.0, "bader_charge_e": -0.57, "segregation_on_the_coarser_mesh_eV": 0.014}}, {"height_ang": -9.04, "role": "the reference", "stands_at_eV": 0.0, "r2SCAN": {"without_the_guest": {"neighbours_ang": "8 Mo at 2.728, 6 Mo at 3.150", "bader_charge_e": 0.0}, "neighbours_ang": "2 Mo at 2.749, 2 Mo at 2.755, 4 Mo at 2.760, 6 Mo at 3.120", "move_off_the_site_ang": 0.0, "bader_charge_e": -0.57}}], "relaxation_volume_at_the_reference_from_the_cell's_pressure_r2SCAN_ang3": -1.4, "clean_fault_r2SCAN": {"energy_mJ_per_m2": 637, "expansion_along_the_normal_ang": 0.07, "volume_for_each_site_ang3": 15.7}, "perfect_crystal_r2SCAN": {"space_group": "Im-3m (229)", "unstrained_cell_to_which_the_indices_refer": {"a_ang": 3.151, "b_ang": 3.151, "c_ang": 3.151, "alpha": 90.0, "beta": 90.0, "gamma": 90.0}, "bulk_modulus_at_fixed_shape_and_sites_GPa": 272}, "structures_r2SCAN": {"about": "The atoms are those nearest the guest, in Å from it, with z along the fault's normal.", "cell_ang": [[0.0, -8.912, 0.0], [8.186, 4.456, 0.0], [0.0, 0.0, 36.151]], "at_a_height_of_0.0_ang": ["Ge 0.000 0.000 0.000", "Mo -2.746 0.000 0.000", "Mo -0.859 0.000 -2.613", "Mo -0.859 0.000 2.613", "Mo 2.761 0.000 0.000", "Mo 0.960 -2.230 -1.360", "Mo 0.960 -2.230 1.360", "Mo 0.960 2.230 -1.360", "Mo 0.960 2.230 1.360", "Mo -1.762 2.215 -1.340", "Mo -1.762 2.215 1.340", "Mo -1.762 -2.215 -1.340", "Mo -1.762 -2.215 1.340", "Mo 1.856 0.000 -2.613", "Mo 1.856 0.000 2.613", "Mo -3.603 0.000 -2.612", "Mo -3.603 0.000 2.612", "Mo 0.036 4.456 0.000", "Mo 0.057 -2.234 -3.902", "Mo 0.057 -2.234 3.902", "Mo 0.057 2.234 -3.902", "Mo 0.057 2.234 3.902", "Mo 3.689 -2.221 -1.354", "Mo 3.689 -2.221 1.354", "Mo 3.689 2.221 -1.354", "Mo 3.689 2.221 1.354"], "at_the_reference": ["Ge 0.000 0.000 0.000", "Mo -0.912 0.000 -2.593", "Mo 0.912 0.000 2.593", "Mo 2.755 0.000 -0.002", "Mo -2.755 0.000 0.002", "Mo -0.923 2.255 1.297", "Mo 0.923 2.255 -1.297", "Mo -0.923 -2.255 1.297", "Mo 0.923 -2.255 -1.297", "Mo -1.804 2.204 -1.271", "Mo 1.804 2.204 1.271", "Mo -1.804 -2.204 -1.271", "Mo 1.804 -2.204 1.271", "Mo -1.805 0.000 2.546", "Mo 1.805 0.000 -2.546", "Mo 0.000 -4.456 0.000", "Mo -3.642 -2.231 1.286", "Mo 3.642 2.231 -1.286", "Mo -3.642 2.231 1.286", "Mo 3.642 -2.231 -1.286", "Mo 0.001 2.235 3.862", "Mo -0.001 2.235 -3.862", "Mo 0.001 -2.235 3.862", "Mo -0.001 -2.235 -3.862", "Mo -3.647 0.000 -2.572", "Mo 3.647 0.000 2.572"]}, "run_times": ["r²SCAN relaxation of the perfect crystal, in the DFT code (1 atoms): 13 s on 8 vCPUs (AMD EPYC).", "a search of a boundary's structures on the learned potential PET-MAD (28 atoms): 36 s on 16 vCPUs (Intel Xeon).", "r²SCAN relaxation of a fault, with single points of it and of the perfect crystal, in the DFT code, in which at least one calculation stopped for want of memory (28 atoms): 1,728 s on 16 vCPUs (AMD EPYC).", "a search of a guest's sites and forms on the learned potential PET-MAD (168 atoms): 85 s on 16 vCPUs (AMD EPYC).", "r²SCAN runs of the wide cell without a guest, in the DFT code, 2 runs (168 atoms): 187 to 1,948 s each on 16 vCPUs (AMD EPYC).", "r²SCAN relaxation and single point of a guest at one site, in the DFT code, 5 runs (168 atoms): 1,773 to 2,494 s each on 32 vCPUs (AMD EPYC).", "PBEsol search for the perfect crystal's volume, in the DFT code (1 atoms): 5 s on 8 vCPUs (AMD EPYC).", "PBEsol single points on r²SCAN's structures, in the DFT code, 3 runs (168 atoms): 1,148 to 1,616 s each on 16 vCPUs (AMD EPYC).", "RPBE search for the perfect crystal's volume, in the DFT code (1 atoms): 6 s on 8 vCPUs (AMD EPYC).", "RPBE single points on r²SCAN's structures, in the DFT code, 3 runs (168 atoms): 1,136 to 1,671 s each on 16 vCPUs (AMD EPYC)."]}